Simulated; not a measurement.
{"formula": "RaSrMgWO6", "space_group": "F-43m", "property": "band gap", "method": {"name": "HSE06, without phonons or spin–orbit coupling, but for the values that name the coupling", "program": "dft"}, "notes": ["The change that spin–orbit coupling makes to the gap is from HSE06 made self-consistent with it.", "The remaining notes are on the crystal's structure and ground state.", "Nearly all the compounds of Ra from which the hull is built are copies of like elements' compounds, so a missing competing phase is likelier than usual."], "structure": {"cell": {"a": 8.089}, "sites": [["Ra", "4a", 0, 0, 0], ["Sr", "4b", 0.5, 0.5, 0.5], ["Mg", "4c", 0.25, 0.25, 0.25], ["W", "4d", 0.75, 0.75, 0.75], ["O", "24g", 0.5115, 0.25, 0.25]], "relaxed_in": "r²SCAN", "starting_structure": "a guess, made by putting other elements into another crystal's structure, with its cell estimated from like compounds, by learned potentials and a fit to DFT's volumes"}, "values": {"band_gap_eV": 4.34, "gap_type": "indirect", "valence_top_at": "Γ", "conduction_bottom_at": "X", "least_direct_gap_eV": 4.39, "least_direct_gap_at": "X", "band_gap_with_spin_orbit_eV": 4.33, "least_direct_gap_with_spin_orbit_eV": 4.38}, "ground_state": {"method": "r²SCAN", "program": "dft", "energy_above_hull_meV_per_atom": 23, "band_gap_eV": 3.33, "band_gap_with_spin_orbit_eV": 3.31, "magnetic_order": "none"}, "notes_on_the_results": {"on_the_method": {"known_error": "In our tests on 35 oxides of early transition metals to which it gave over 4 eV, HSE06's gap was always wider than the measured one, mostly an edge of absorption, by 1.0 eV on average."}}, "run_times": {"this_property": ["HSE06 single point (10 atoms, 4×4×4 k-mesh): 15 s on 16 vCPUs (Intel Xeon).", "HSE06 single point with band energies (10 atoms, 3×3×3 k-mesh, bands at 1 k-point): 8 s on 16 vCPUs (Intel Xeon).", "HSE06+SOC single point with band energies (10 atoms, 3×3×3 k-mesh, bands at 1 k-point): 65 s on 32 vCPUs (Intel Xeon).", "Together these used 41 vCPU-minutes."]}}